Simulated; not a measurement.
{"material": "R3m GeTe(11-20) on I4₁/amd TiO₂(101)", "family": "junctions of semiconductors and insulators", "design": {"substrate": "TiO2 I4_1/amd", "film": "GeTe", "fit": 1}, "method": "One abrupt interface between two stoichiometric slabs in vacuum, at 0 K, with the film strained to the substrate. Indices are on the axes of each space group's standard setting. Each crystal was relaxed beforehand in r²SCAN+rVV10 in VASP. The learned potential PET-MAD ranked its faces and endings, and with D3 chose the arrangement, and but for magnetic metals and some other magnets set the film's thinning and inner displacements and each slab's far face, which DFT holds as they are. r²SCAN+rVV10 in our DFT code (PAW, 480 eV, dipole correction) relaxed up to 6 Å on each side of the interface, and the same atoms of each slab alone, for up to three pairs of endings. The values are those of the pair with the highest work of separation less the cost of its two cuts, which is the potential's less what the bare slabs gain in DFT. Band edges are those of the unstrained bulk crystals in HSE06, plus any spin–orbit shift, lined up by the atoms' potentials in each slab's middle, and followed to the interface along any field there. The spin–orbit shifts of GeTe are HSE06's own, on that build. They're how far the whole zone's edges move, against the mean potential, when the coupling is turned on.", "check_against_measurements": {"summary": "The valence offsets were compared with published measurements on 103 pairs, whatever face was measured, and the conduction offsets on 40, many of them derived from measured gaps. They were 0.91 and 0.93 eV off (root mean square). Half of the valence offsets were within 0.38 eV, but 19 missed by over 1 eV, and the worst by 3.9 eV. Sorted afterwards, those with a face that is said to be made neutral by a partly filled plane, or with a warning of a field, did no better than predicting no change, and those with a gap of over 6 eV were about 1.2 eV off. The work and the dipole are unchecked. About a fifth of the library was added after this comparison: most of its magnets, ordered alloys and semimetals, every crystal of over 24 atoms, and those with Pr, Nd or a noble gas.", "properties": {"valence offset": {"bar": "missed, with a mean error in a change of 0.92 eV, against a bar of 0.35 and 1.76 for predicting no change", "least_change_taken_as_resolved": "0.95 eV"}, "conduction offset": {"bar": "missed, with a mean error in a change of 0.70 eV, against a bar of 0.35 and 1.42 for predicting no change", "least_change_taken_as_resolved": "0.95 eV"}}}, "known_limit": "Our DFT code often warns that a k-mesh, which is shifted off Γ, lacks the crystal's symmetry. For 107 bulk crystals with that warning, the HSE06 gaps were within 0.1 eV of VASP's. Its effect on the slabs is untested.", "warnings": ["Nothing tests how far the two crystals would react in time, or whether this interface could be grown. Other faces, endings or oxygen contents can give very different values."], "caution": "Some of these results are doubtful; see the notes after them.", "substrate": {"formula": "TiO2", "space_group": "I4_1/amd", "lattice_lengths_A": [3.785, 3.785, 9.516], "face": "(101)", "cells_in_the_ending": 1, "outer_planes_before_relaxing": "O, TiO at 0.8 Å, TiO at 1.5 Å, O at 2.3 Å", "on_the_relaxed_bare_face": "each element's outermost atom lies at a depth of 0.0 Å for O and 0.8 Å for Ti", "hse06_gap_eV": 3.59, "r2scan_rvv10_gap_without_spin_orbit_coupling_eV": 2.48, "spin_orbit_coupling_included": false, "bare_ionisation_energy_eV": 8.53, "bare_electron_affinity_eV": 4.94}, "film": {"formula": "GeTe", "space_group": "R3m", "lattice_lengths_A": [4.177, 4.177, 10.751], "face": "(11-20)", "cells_in_the_ending": 1, "outer_planes_before_relaxing": "GeTe, GeTe at 2.1 Å", "on_the_relaxed_bare_face": "each element's outermost atom lies at a depth of 0.0 Å for Te and 0.2 Å for Ge", "note": "The lattice lengths are the unstrained crystal's, and the bare levels the strained film's.", "hse06_gap_eV": 0.6, "r2scan_rvv10_gap_without_spin_orbit_coupling_eV": 0.55, "spin_orbit_coupling_included": true, "bare_ionisation_energy_eV": 4.65, "bare_electron_affinity_eV": 4.05}, "fit": "3 cells of GeTe(11-20) on 4 of TiO₂(101), with [1-102] along [010], in 77.5 Å² and 210 atoms; the film is strained by +1.4% and −1.7% in the plane and +0.5% along its normal", "values": {"valence_offset_eV": 3.63, "conduction_offset_eV": 0.64, "work_of_separation_J_per_m2": 0.32, "shortest_distance_across_A": 2.0, "interface_dipole_eV": -0.26, "alignment": "a broken gap (type III), with the lower conduction edge in TiO₂ and the higher valence edge in GeTe"}, "standard_errors": {"valence_offset_eV": 0.2, "conduction_offset_eV": 0.2, "interface_dipole_eV": 0.2}, "definitions": {"valence_offset_eV": "The film's valence edge less the substrate's.", "conduction_offset_eV": "The film's conduction edge less the substrate's.", "work_of_separation_J_per_m2": "The energy to part the interface into two relaxed slabs, with the film still strained.", "shortest_distance_across_A": "The shortest distance between an atom of the substrate and one of the film.", "interface_dipole_eV": "How far joining raises the film's levels against the substrate's, from where a common vacuum level puts them.", "standard_errors": "Rough allowances for tied endings, a field in a slab, charge in r²SCAN's bands or a semimetal's gap on the k-mesh. They aren't statistical, and leave out the method's own error."}, "search": ["the learned potential PET-MAD, with D3's dispersion, relaxed 32 placings, and has a work of separation of 0.40 J/m² for this one", "TiO₂ ends, before relaxing and in one cell of its face, in O, TiO at 0.8 Å, TiO at 1.5 Å, O at 2.3 Å", "GeTe ends, before relaxing and in one cell of its face, in GeTe, GeTe at 2.1 Å"], "other_endings": [], "bonding": "shortest distance across 2.00 Å (Ge–O, the film's atom first); contacts within 1.17 times their covalent radii and 0.7 Å of both atoms' shortest: Ge–O 1.3 per nm² at 2.00 Å, Te–Ti 2.6 per nm² at 3.26–3.29 Å", "structure": {"cell_A": [[-7.571, 0.0, 0.0], [0.0, -10.242, 0.0], [0.0, 0.0, 57.6]], "symbols": "O Ti O O Ti O O Ti O O Ti O O Ti O O Ti O O Ti O O Ti O O Ti O O Ti O O Ti O O Ti O O Ti O O Ti O O Ti O O Ti O O Ti O O Ti O O Ti O O Ti O O Ti O O Ti O O Ti O O Ti O O Ti O O Ti O O Ti O O Ti O O Ti O O Ti O O Ti O O Ti O O Ti O O Ti O O Ti O O Ti O O Ti O O Ti O O Ti O O Ti O O Ti O O Ti O O Ti O O Ti O O Ti O O Ti O O Ti O O Ti O Ge Te Ge Te Ge Te Ge Te Ge Te Ge Te Ge Te Ge Te Ge Te Ge Te Ge Te Ge Te Ge Te Ge Te Ge Te Ge Te Ge Te Ge Te Ge Te Ge Te Ge Te Ge Te Ge Te Ge Te Ge Te Ge Te Ge Te Ge Te Ge Te Ge Te Ge Te Ge Te Ge Te", "substrate_atoms": 144, "positions_from_the_learned_potential_A": [[-5.68, -4.17, 7.14], [-5.68, -2.56, 8.0], [-3.79, -2.06, 7.78], [-5.68, -0.61, 8.55], [-3.79, -0.23, 8.56], [-5.68, -3.5, 9.51], [-3.79, -0.62, 10.6], [-5.67, -3.98, 11.4], [-3.79, -3.58, 11.53], [-5.68, -2.1, 12.08], [-3.79, -1.74, 12.23], [-5.68, -5.01, 12.96], [-3.79, -2.07, 14.13], [-3.79, -0.22, 14.87], [-3.79, -4.98, 15.01], [-5.68, -3.5, 15.6], [-3.79, -3.13, 15.75], [-3.79, -1.29, 16.48], [-3.79, -3.47, 17.65], [-3.79, -1.62, 18.38], [-5.68, -1.26, 18.53], [-5.68, -4.9, 19.12], [-3.79, -4.53, 19.26], [-3.79, -2.69, 20.0], [-3.79, -4.87, 21.17], [-3.79, -3.02, 21.9], [-5.68, -2.66, 22.05], [-3.79, -1.18, 22.63], [-5.67, -0.81, 22.69], [-3.79, -4.14, 23.52], [-5.71, -1.24, 24.65], [-3.76, -4.5, 25.48], [-5.68, -4.14, 25.61], [-3.8, -2.67, 26.28], [-5.69, -2.25, 26.11], [-5.7, -0.64, 27.13], [-1.9, -4.17, 7.14], [-1.9, -2.56, 8.0], [-0.0, -2.06, 7.78], [-1.9, -0.61, 8.55], [-0.01, -0.23, 8.56], [-1.89, -3.5, 9.51], [-0.0, -0.62, 10.6], [-1.89, -3.98, 11.4], [-7.57, -3.58, 11.53], [-1.89, -2.1, 12.08], [-0.0, -1.74, 12.23], [-1.89, -5.01, 12.96], [-0.0, -2.07, 14.13], [-0.0, -0.22, 14.87], [-0.0, -4.98, 15.01], [-1.89, -3.5, 15.6], [-0.0, -3.13, 15.75], [-0.0, -1.29, 16.48], [-0.0, -3.47, 17.65], [-0.0, -1.62, 18.38], [-1.89, -1.26, 18.53], [-1.89, -4.9, 19.12], [-0.0, -4.53, 19.26], [-0.0, -2.69, 20.0], [-0.0, -4.87, 21.17], [-0.0, -3.02, 21.9], [-1.89, -2.67, 22.05], [-7.56, -1.18, 22.61], [-1.89, -0.79, 22.71], [-7.56, -4.15, 23.54], [-1.87, -1.27, 24.62], [-0.02, -4.54, 25.55], [-1.89, -4.12, 25.55], [-0.0, -2.7, 26.38], [-1.89, -2.16, 26.17], [-1.85, -0.51, 26.95], [-3.79, -9.29, 7.14], [-3.79, -7.68, 8.0], [-1.89, -7.18, 7.78], [-3.79, -5.73, 8.55], [-1.9, -5.35, 8.56], [-3.79, -8.62, 9.51], [-1.89, -5.74, 10.6], [-3.78, -9.1, 11.4], [-1.89, -8.7, 11.53], [-3.79, -7.22, 12.08], [-1.89, -6.86, 12.23], [-3.79, -10.13, 12.96], [-1.89, -7.19, 14.13], [-1.89, -5.34, 14.87], [-1.89, -10.1, 15.01], [-3.79, -8.62, 15.6], [-1.89, -8.26, 15.75], [-1.89, -6.41, 16.48], [-1.89, -8.59, 17.65], [-1.89, -6.74, 18.38], [-3.79, -6.38, 18.53], [-3.79, -10.02, 19.12], [-1.89, -9.65, 19.26], [-1.89, -7.81, 20.0], [-1.89, -9.99, 21.17], [-1.89, -8.14, 21.9], [-3.79, -7.81, 22.05], [-1.89, -6.31, 22.62], [-3.78, -5.92, 22.69], [-1.9, -9.27, 23.53], [-3.82, -6.39, 24.58], [-1.87, -9.63, 25.5], [-3.79, -9.3, 25.6], [-1.89, -7.81, 26.27], [-3.76, -7.3, 26.1], [-3.67, -5.68, 26.92], [-0.0, -9.29, 7.14], [-0.0, -7.68, 8.0], [-5.68, -7.18, 7.78], [-0.0, -5.73, 8.55], [-5.69, -5.35, 8.56], [-0.0, -8.62, 9.51], [-5.68, -5.74, 10.6], [-7.57, -9.1, 11.4], [-5.68, -8.7, 11.53], [-0.0, -7.22, 12.08], [-5.68, -6.86, 12.23], [-0.0, -10.13, 12.96], [-5.68, -7.19, 14.13], [-5.68, -5.34, 14.87], [-5.68, -10.1, 15.01], [-0.0, -8.62, 15.6], [-5.68, -8.26, 15.75], [-5.68, -6.41, 16.48], [-5.68, -8.59, 17.65], [-5.68, -6.74, 18.38], [-0.0, -6.38, 18.53], [-0.0, -10.02, 19.12], [-5.68, -9.65, 19.26], [-5.68, -7.81, 20.0], [-5.68, -9.99, 21.17], [-5.68, -8.14, 21.9], [-7.56, -7.81, 22.07], [-5.68, -6.31, 22.59], [-7.56, -5.9, 22.73], [-5.66, -9.26, 23.56], [-7.54, -6.39, 24.66], [-5.66, -9.59, 25.44], [-7.54, -9.27, 25.58], [-5.65, -7.82, 26.35], [-7.56, -7.32, 26.21], [-0.05, -5.68, 27.02], [-0.26, -3.7, 50.22], [-5.03, -5.57, 50.46], [-3.98, -3.8, 48.58], [-6.31, -2.14, 48.4], [-0.39, -3.82, 46.06], [-5.07, -5.58, 46.12], [-4.12, -3.91, 44.08], [-6.35, -2.17, 44.08], [-0.33, -3.91, 41.98], [-5.08, -5.58, 41.98], [-4.12, -3.91, 39.88], [-6.35, -2.17, 39.88], [-0.33, -3.91, 37.78], [-5.08, -5.58, 37.78], [-4.12, -3.91, 35.68], [-6.35, -2.17, 35.68], [-0.4, -3.82, 33.65], [-5.11, -5.6, 33.7], [-4.17, -3.8, 31.35], [-6.39, -2.07, 31.19], [-0.4, -3.75, 29.55], [-5.19, -5.54, 29.51], [-2.79, -7.12, 50.22], [-7.55, -8.98, 50.46], [-6.51, -7.22, 48.58], [-1.26, -5.55, 48.4], [-2.92, -7.23, 46.06], [-0.03, -8.99, 46.12], [-6.64, -7.32, 44.08], [-1.3, -5.58, 44.08], [-2.86, -7.32, 41.98], [-0.04, -8.99, 41.98], [-6.64, -7.32, 39.88], [-1.3, -5.58, 39.88], [-2.86, -7.32, 37.78], [-0.04, -8.99, 37.78], [-6.64, -7.32, 35.68], [-1.3, -5.58, 35.68], [-2.93, -7.29, 33.62], [-0.09, -9.01, 33.68], [-6.58, -7.25, 31.23], [-1.35, -5.56, 31.42], [-2.95, -7.08, 29.62], [-0.08, -8.83, 29.21], [-5.31, -0.29, 50.22], [-2.51, -2.16, 50.46], [-1.46, -0.39, 48.58], [-3.78, -8.96, 48.4], [-5.44, -0.4, 46.06], [-2.55, -2.17, 46.12], [-1.59, -0.49, 44.08], [-3.82, -8.99, 44.08], [-5.38, -0.49, 41.98], [-2.56, -2.17, 41.98], [-1.59, -0.49, 39.88], [-3.82, -8.99, 39.88], [-5.38, -0.49, 37.78], [-2.56, -2.17, 37.78], [-1.59, -0.49, 35.68], [-3.82, -8.99, 35.68], [-5.5, -0.43, 33.59], [-2.55, -2.12, 33.62], [-1.56, -0.39, 31.22], [-3.82, -8.89, 31.47], [-5.42, -0.17, 28.97], [-2.67, -2.24, 29.46]], "relaxed_positions_A": [[-5.68, -4.17, 7.14], [-5.68, -2.56, 8.0], [-3.79, -2.06, 7.78], [-5.68, -0.61, 8.55], [-3.79, -0.23, 8.56], [-5.68, -3.5, 9.51], [-3.79, -0.62, 10.6], [-5.67, -3.98, 11.4], [-3.79, -3.58, 11.53], [-5.68, -2.1, 12.08], [-3.79, -1.74, 12.23], [-5.68, -5.01, 12.96], [-3.79, -2.07, 14.13], [-3.79, -0.22, 14.87], [-3.79, -4.98, 15.01], [-5.68, -3.5, 15.6], [-3.79, -3.13, 15.75], [-3.79, -1.29, 16.48], [-3.79, -3.47, 17.65], [-3.79, -1.62, 18.38], [-5.68, -1.26, 18.53], [-5.68, -4.9, 19.12], [-3.79, -4.53, 19.26], [-3.79, -2.69, 20.0], [-3.79, -4.87, 21.17], [-3.79, -3.02, 21.9], [-5.68, -2.66, 22.04], [-3.79, -1.19, 22.63], [-5.68, -0.79, 22.72], [-3.79, -4.13, 23.51], [-5.71, -1.22, 24.66], [-3.75, -4.46, 25.49], [-5.69, -4.11, 25.61], [-3.8, -2.64, 26.27], [-5.69, -2.21, 26.13], [-5.69, -0.58, 27.09], [-1.9, -4.17, 7.14], [-1.9, -2.56, 8.0], [-0.0, -2.06, 7.78], [-1.9, -0.61, 8.55], [-0.01, -0.23, 8.56], [-1.89, -3.5, 9.51], [-0.0, -0.62, 10.6], [-1.89, -3.98, 11.4], [-7.57, -3.58, 11.53], [-1.89, -2.1, 12.08], [0.0, -1.74, 12.23], [-1.89, -5.01, 12.96], [0.0, -2.07, 14.13], [0.0, -0.22, 14.87], [0.0, -4.98, 15.01], [-1.89, -3.5, 15.6], [0.0, -3.13, 15.75], [0.0, -1.29, 16.48], [0.0, -3.47, 17.65], [0.0, -1.62, 18.38], [-1.89, -1.26, 18.53], [-1.89, -4.9, 19.12], [0.0, -4.53, 19.26], [0.0, -2.69, 20.0], [0.0, -4.87, 21.17], [0.0, -3.02, 21.9], [-1.89, -2.66, 22.03], [-7.57, -1.18, 22.62], [-1.89, -0.79, 22.74], [-7.56, -4.13, 23.53], [-1.89, -1.25, 24.64], [-0.02, -4.51, 25.55], [-1.88, -4.08, 25.56], [-0.0, -2.67, 26.38], [-1.89, -2.13, 26.23], [-1.83, -0.46, 26.95], [-3.79, -9.29, 7.14], [-3.79, -7.68, 8.0], [-1.89, -7.18, 7.78], [-3.79, -5.73, 8.55], [-1.9, -5.35, 8.56], [-3.79, -8.62, 9.51], [-1.89, -5.74, 10.6], [-3.78, -9.1, 11.4], [-1.89, -8.7, 11.53], [-3.79, -7.22, 12.08], [-1.89, -6.86, 12.23], [-3.79, -10.13, 12.96], [-1.89, -7.19, 14.13], [-1.89, -5.34, 14.87], [-1.89, -10.1, 15.01], [-3.79, -8.62, 15.6], [-1.89, -8.26, 15.75], [-1.89, -6.41, 16.48], [-1.89, -8.59, 17.65], [-1.89, -6.74, 18.38], [-3.79, -6.38, 18.53], [-3.79, -10.02, 19.12], [-1.89, -9.65, 19.26], [-1.89, -7.81, 20.0], [-1.89, -9.99, 21.17], [-1.89, -8.14, 21.9], [-3.78, -7.79, 22.03], [-1.89, -6.31, 22.63], [-3.78, -5.91, 22.72], [-1.9, -9.25, 23.51], [-3.83, -6.37, 24.6], [-1.88, -9.59, 25.5], [-3.78, -9.25, 25.6], [-1.88, -7.77, 26.27], [-3.76, -7.27, 26.14], [-3.68, -5.63, 26.93], [-0.0, -9.29, 7.14], [-0.0, -7.68, 8.0], [-5.68, -7.18, 7.78], [-0.0, -5.73, 8.55], [-5.69, -5.35, 8.56], [-0.0, -8.62, 9.51], [-5.68, -5.74, 10.6], [-7.57, -9.1, 11.4], [-5.68, -8.7, 11.53], [0.0, -7.22, 12.08], [-5.68, -6.86, 12.23], [0.0, -10.13, 12.96], [-5.68, -7.19, 14.13], [-5.68, -5.34, 14.87], [-5.68, -10.1, 15.01], [0.0, -8.62, 15.6], [-5.68, -8.26, 15.75], [-5.68, -6.41, 16.48], [-5.68, -8.59, 17.65], [-5.68, -6.74, 18.38], [0.0, -6.38, 18.53], [0.0, -10.02, 19.12], [-5.68, -9.65, 19.26], [-5.68, -7.81, 20.0], [-5.68, -9.99, 21.17], [-5.68, -8.14, 21.9], [-7.57, -7.8, 22.05], [-5.68, -6.31, 22.6], [-7.56, -5.9, 22.76], [-5.65, -9.25, 23.54], [-7.52, -6.36, 24.68], [-5.68, -9.57, 25.47], [-7.53, -9.22, 25.56], [-5.64, -7.8, 26.36], [-7.56, -7.29, 26.26], [-0.06, -5.64, 27.03], [-0.32, -3.7, 50.14], [-5.08, -5.56, 50.37], [-4.04, -3.8, 48.5], [-6.36, -2.13, 48.31], [-0.45, -3.81, 45.98], [-5.13, -5.57, 46.04], [-4.17, -3.9, 44.0], [-6.4, -2.16, 43.99], [-0.39, -3.9, 41.9], [-5.14, -5.57, 41.89], [-4.17, -3.9, 39.8], [-6.4, -2.16, 39.79], [-0.39, -3.9, 37.7], [-5.14, -5.57, 37.7], [-4.17, -3.9, 35.6], [-6.4, -2.16, 35.6], [-0.43, -3.81, 33.62], [-5.14, -5.57, 33.58], [-4.17, -3.8, 31.31], [-6.38, -2.02, 31.15], [-0.37, -3.76, 29.54], [-5.19, -5.53, 29.49], [-2.84, -7.11, 50.14], [-7.61, -8.98, 50.37], [-6.56, -7.21, 48.5], [-1.31, -5.54, 48.31], [-2.97, -7.22, 45.98], [-0.08, -8.99, 46.04], [-6.69, -7.31, 44.0], [-1.35, -5.57, 43.99], [-2.91, -7.31, 41.9], [-0.09, -8.99, 41.89], [-6.69, -7.31, 39.8], [-1.35, -5.57, 39.79], [-2.91, -7.31, 37.7], [-0.09, -8.99, 37.7], [-6.69, -7.31, 35.6], [-1.35, -5.57, 35.6], [-2.98, -7.26, 33.59], [-0.1, -9.01, 33.55], [-6.6, -7.24, 31.22], [-1.36, -5.57, 31.39], [-2.97, -7.08, 29.59], [-0.08, -8.8, 29.18], [-5.36, -0.28, 50.14], [-2.56, -2.15, 50.37], [-1.51, -0.38, 48.5], [-3.84, -8.96, 48.31], [-5.49, -0.4, 45.98], [-2.6, -2.16, 46.04], [-1.65, -0.48, 44.0], [-3.88, -8.99, 43.99], [-5.43, -0.48, 41.9], [-2.61, -2.16, 41.89], [-1.65, -0.48, 39.8], [-3.88, -8.99, 39.79], [-5.43, -0.48, 37.7], [-2.61, -2.16, 37.7], [-1.65, -0.48, 35.6], [-3.88, -8.99, 35.6], [-5.53, -0.42, 33.55], [-2.56, -2.12, 33.51], [-1.58, -0.38, 31.21], [-3.83, -8.9, 31.44], [-5.42, -0.11, 29.02], [-2.62, -2.27, 29.4]], "largest_force_eV_per_A": 0.03}, "notes_on_the_results": {"warnings": ["The slab of TiO₂ carries a field, by which its levels are put 0.17 eV lower at the interface than in its middle. The values are less sure for that.", "In r²SCAN's narrower gaps the two crystals' bands overlap, so charge that passes between them may make the offsets too small.", "The comparison with measurements had no search of the whole zone, and took every spin–orbit shift from r²SCAN, so it doesn't test how the edges of GeTe are found here."]}, "run_times": ["structure search with the learned potential PET-MAD and D3 (210 atoms): 370 s on 16 vCPUs (AMD EPYC).", "r²SCAN+rVV10 potentials and edges of a bulk crystal in our DFT code, 2 runs (2 to 6 atoms): 7 to 11 s each on 16 vCPUs (AMD EPYC, Intel Xeon).", "HSE06 band edges of a bulk crystal in our DFT code, 2 runs (2 to 6 atoms): 8 to 11 s each on 16 vCPUs (AMD EPYC).", "r²SCAN+rVV10 relaxation of a slab in our DFT code, 3 runs (66 to 210 atoms): 78 to 592 s each on 16 vCPUs (AMD EPYC, Intel Xeon).", "r²SCAN+rVV10 single point of a slab in our DFT code, 3 runs (66 to 210 atoms): 54 to 704 s each on 16 vCPUs (AMD EPYC, Intel Xeon).", "HSE06 band edges of TiO₂, at listed points and over the zone, in our DFT code (6 atoms): 12 s on 16 vCPUs (AMD EPYC).", "HSE06 band edges of GeTe, at listed points and over the zone, in our DFT code (2 atoms): 11 s on 16 vCPUs (AMD EPYC).", "HSE06 band edges of GeTe over the zone, without and with spin–orbit coupling, each started from r²SCAN, in our DFT code (2 atoms): 110 s on 16 vCPUs (Intel Xeon)."]}